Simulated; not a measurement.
{"formula": "BaGeSe3", "space_group": "P2_1/c", "property": "orbital make-up of the electronic states", "method": {"name": "r²SCAN+rVV10, with Löwdin's projections of the states", "program": "our DFT code", "known_error": "In our tests on 61 crystals, our DFT code and VASP agreed within 0.05 eV on a centre and 1 point on a share nine times in ten, but another choice of orbitals often changes a share by 10 to 60% of itself, and typically moves a centre by 0.1 eV, or by 0.3 for an early metal's d and 0.7 for a metal's p."}, "notes": ["Our DFT code projects the states on free atoms' orbitals, made orthogonal by Löwdin's method, and our own script averages over energy, so counts and shares are approximate.", "A shell's centre is the mean energy of the middle 80% of its filled states, over all its element's atoms, and its marks are the means around their 10% and 90% points. Its count includes its share of the bonds, so a formally empty shell has one too.", "Energies are from the valence-band top, and states are counted down to −17 eV. A shell may have gaps between its marks, so its centre is a mean and needn't be a level. Weight in a distant band can pull a mark far out, and the centre too.", "The shares of the highest filled and the lowest empty state are means over any states that are degenerate with them. Those within 0.3 eV can differ, since a flatter band nearby can outweigh that state.", "The rest of the states lies in shells that aren't named, such as most elements' outer s, or in no orbital, as between the atoms. Most metals' empty p shells aren't projected on, so their neighbours' counts and shares take in part of that weight.", "The empty d shell of Ba is projected on for the shares, and not for the counts.", "The d shell of Ba is wide enough to take in part of the neighbours' states, so its weight in the filled states can be too high.", "These states are calculated without spin–orbit coupling, which would split Ba 5p and Se 4p.", "The remaining notes are on the crystal's structure and ground state.", "The gap in r²SCAN+rVV10 is typically 20 to 30% too narrow, by our tests."], "caution": "The crystal's structure or ground state is in some doubt; see the notes after the results.", "structure": {"cell": {"a": 15.626, "b": 6.057, "c": 13.96, "beta": 116.18}, "sites": [["Ba", "4e", 0.136, 0.2391, 0.1087], ["Ba", "4e", 0.3633, 0.7447, 0.4726], ["Ge", "4e", 0.0749, 0.6465, 0.3054], ["Ge", "4e", 0.4254, 0.15, 0.7323], ["Se", "4e", 0.0839, 0.2522, 0.8213], ["Se", "4e", 0.1056, 0.7474, 0.4785], ["Se", "4e", 0.1822, 0.7364, 0.2383], ["Se", "4e", 0.3191, 0.2406, 0.5589], ["Se", "4e", 0.3955, 0.2497, 0.8757], ["Se", "4e", 0.4157, 0.7489, 0.2373]], "relaxed_in": "r²SCAN+rVV10", "starting_structure": "a guess, made by putting other elements into another crystal's structure, and relaxing or resizing it with learned potentials"}, "values": {"filled_shells": {"Ba 5p": {"electrons_per_atom": 6.0, "centre_eV": -12.36, "lower_mark_eV": -12.9, "upper_mark_eV": -11.7}, "Ge 4s": {"electrons_per_atom": 1.3, "centre_eV": -9.3, "lower_mark_eV": -14.1, "upper_mark_eV": -6.1}, "Ge 4p": {"electrons_per_atom": 2.3, "centre_eV": null, "lower_mark_eV": null, "upper_mark_eV": -2.1}, "Se 4p": {"electrons_per_atom": 4.7, "centre_eV": -1.81, "lower_mark_eV": -4.8, "upper_mark_eV": -0.4}}, "shares_within_0.3_eV_of_the_valence_band_top_percent": {"Se 4p": 91, "Ba 5d": 4, "Ge 4p": 1, "the rest": 3}, "shares_within_0.3_eV_of_the_conduction_band_bottom_percent": {"Se 4p": 46, "Ge 4s": 26, "Ba 5d": 11, "Ge 4p": 8, "the rest": 9}, "shares_of_the_highest_filled_state_percent": {"Se 4p": 97, "Ba 5d": 2, "the rest": 1}, "shares_of_the_lowest_empty_state_percent": {"Se 4p": 45, "Ge 4s": 26, "Ba 5d": 12, "Ge 4p": 7, "the rest": 9}}, "ground_state": {"method": "r²SCAN+rVV10", "program": "our DFT code", "energy_above_hull_meV_per_atom": 0, "magnetic_order": "none"}, "notes_on_the_results": {"notes": ["Part of Ge 4p lies far down, among the s bands, which pull its lower mark down to −12.7 eV, and can pull its centre too, which comes out at −5.35 eV, so neither is given as a value.", "The highest energy at which Ba 5p holds most of the states is −12.06 eV, with no empty range between that and the next filled states.", "The remaining notes are on the crystal's structure and ground state.", "Learned potentials relaxed some other structures of this formula and put them higher, and DFT didn't calculate them, so one may still be lower."]}, "run_times": {"this_property": ["Our DFT code, r²SCAN+rVV10 single point with density of states, 2 runs (40 atoms, 36 k-points, 180-point k-mesh for the density of states): 6.5 to 10 min each on 16 vCPUs (Intel Xeon).", "Of these, the runs added for the analysis of the shells (methods run: r²SCAN+rVV10) used 1.7 vCPU-hours.", "Of these, the runs added for the analysis of the band edges (methods run: r²SCAN+rVV10) used 2.7 vCPU-hours.", "A calculation may also rest on runs that weren't added for it."]}}